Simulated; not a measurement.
{"series": "Ordered monolayers: R = undec-10-enyl; bare wurtzite ZnO(10-10); 2.98 molecules per nm²", "what_changes": "the head", "about": "These values are gathered from the members' own records, and the series may have further members that aren't given here. A pair of members is compared in the methods that have both. The methods disagree on it if two put it in opposite orders, each by more than any stated margin, and it's otherwise too close to tell if one is within that margin. Signs are counted likewise. A percentage is null where the mean size is within the margin. Agreement between methods doesn't show that they're right.", "quantities": [{"quantity": "the energy of the equation, per molecule, in eV", "methods_and_checks": ["Plane-wave PAW DFT in VASP 6.6.1, at 0 K with no vibrations. rev-vdW-DF2 relaxed the structures, and r²SCAN+rVV10, optB88-vdW and BEEF-vdW are single points on those. These calculations missed our marks against measured monolayers, as their changes of work function are off by 69 to 87%, mostly too negative, and their energies are unchecked. A second, harder search of 55 random layers found a packing over 0.1 eV lower for 3 of them, by up to 0.3 eV (16%). It moved their changes of work function, which depend strongly on the packing, by about 0.14 eV (12%) on average, and by up to 1.6 eV."], "members": [{"member": "R–COOH → RCOO* + H*", "rev-vdW-DF2": -3.08, "r²SCAN+rVV10": -3.3, "optB88-vdW": -3.57, "BEEF-vdW": -2.84}, {"member": "R–PO(OH)₂ → RPO₃H* + H*", "rev-vdW-DF2": -3.95, "r²SCAN+rVV10": -4.24, "optB88-vdW": -4.41, "BEEF-vdW": -3.59}, {"member": "R–SH → RS* + H*", "rev-vdW-DF2": -2.69, "r²SCAN+rVV10": -2.9, "optB88-vdW": -3.1, "BEEF-vdW": -2.28}], "agreement": {"margin": 0.1, "all methods": {"on_each_member's_sign": {"agree": 3, "disagree": 0}, "on_each_pair's_order": {"agree": 3, "disagree": 0}}, "r²SCAN+rVV10 against rev-vdW-DF2": {"on_each_member's_sign": {"agree": 3, "disagree": 0}, "on_each_pair's_order": {"agree": 3, "disagree": 0}, "mean_difference": -0.24, "mean_absolute_difference_as_percent_of_the_mean_size": 7.4, "mean_absolute_difference_in_changes_between_members_as_percent_of_their_mean_size": 6.3}, "optB88-vdW against rev-vdW-DF2": {"on_each_member's_sign": {"agree": 3, "disagree": 0}, "on_each_pair's_order": {"agree": 3, "disagree": 0}, "mean_difference": -0.453, "mean_absolute_difference_as_percent_of_the_mean_size": 14.0, "mean_absolute_difference_in_changes_between_members_as_percent_of_their_mean_size": 6.3}, "BEEF-vdW against rev-vdW-DF2": {"on_each_member's_sign": {"agree": 3, "disagree": 0}, "on_each_pair's_order": {"agree": 3, "disagree": 0}, "mean_difference": 0.337, "mean_absolute_difference_as_percent_of_the_mean_size": 10.4, "mean_absolute_difference_in_changes_between_members_as_percent_of_their_mean_size": 13.5}}}, {"quantity": "the change of work function, in eV", "methods_and_checks": ["Plane-wave PAW DFT in VASP 6.6.1, at 0 K with no vibrations. rev-vdW-DF2 relaxed the structures, and r²SCAN+rVV10, optB88-vdW and BEEF-vdW are single points on those. These calculations missed our marks against measured monolayers, as their changes of work function are off by 69 to 87%, mostly too negative, and their energies are unchecked. A second, harder search of 55 random layers found a packing over 0.1 eV lower for 3 of them, by up to 0.3 eV (16%). It moved their changes of work function, which depend strongly on the packing, by about 0.14 eV (12%) on average, and by up to 1.6 eV."], "members": [{"member": "R–COOH → RCOO* + H*", "rev-vdW-DF2": -0.55, "r²SCAN+rVV10": -0.49, "optB88-vdW": -0.54, "BEEF-vdW": -0.46}, {"member": "R–PO(OH)₂ → RPO₃H* + H*", "rev-vdW-DF2": -0.45, "r²SCAN+rVV10": -0.36, "optB88-vdW": -0.45, "BEEF-vdW": -0.34}, {"member": "R–SH → RS* + H*", "rev-vdW-DF2": -1.04, "r²SCAN+rVV10": -0.98, "optB88-vdW": -1.04, "BEEF-vdW": -0.95}], "agreement": {"margin": 0.3, "all methods": {"on_each_member's_sign": {"agree": 3, "disagree": 0}, "on_each_pair's_order": {"agree": 2, "disagree": 0, "too_close_to_tell": 1}}, "r²SCAN+rVV10 against rev-vdW-DF2": {"on_each_member's_sign": {"agree": 3, "disagree": 0}, "on_each_pair's_order": {"agree": 2, "disagree": 0, "too_close_to_tell": 1}, "mean_difference": 0.07, "mean_absolute_difference_as_percent_of_the_mean_size": 10.3, "mean_absolute_difference_in_changes_between_members_as_percent_of_their_mean_size": 5.1}, "optB88-vdW against rev-vdW-DF2": {"on_each_member's_sign": {"agree": 3, "disagree": 0}, "on_each_pair's_order": {"agree": 2, "disagree": 0, "too_close_to_tell": 1}, "mean_difference": 0.00333, "mean_absolute_difference_as_percent_of_the_mean_size": 0.5, "mean_absolute_difference_in_changes_between_members_as_percent_of_their_mean_size": 1.7}, "BEEF-vdW against rev-vdW-DF2": {"on_each_member's_sign": {"agree": 3, "disagree": 0}, "on_each_pair's_order": {"agree": 2, "disagree": 0, "too_close_to_tell": 1}, "mean_difference": 0.0967, "mean_absolute_difference_as_percent_of_the_mean_size": 14.2, "mean_absolute_difference_in_changes_between_members_as_percent_of_their_mean_size": 3.4}}}]}